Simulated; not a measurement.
{"property": "nucleation of a metal on a surface: a small cluster, flat against heaped", "metal": "Co", "atoms": 3, "substrate": "monolayer h-BN", "series": ["Co clusters on monolayer h-BN, by the number of atoms", "Clusters of 3 atoms on monolayer h-BN, by the metal", "Clusters of 3 Co atoms, by the substrate"], "slab": "It's one free-standing layer. Its cell has 50 atoms.", "method": "Plane-wave PAW DFT, with a dipole correction, a 2×2 k-mesh and 0.03 eV of Gaussian smearing, from which the energies are extrapolated to none. r²SCAN+rVV10 (cutoff 510 eV) chose the structures. PBEsol (510 eV) and rev-vdW-DF2 (510 eV) relaxed those again wherever they give a value, with no wider search. Each of these has its own lattice constant. In the DFT code each final energy had a search for lower electronic states with collinear spins, which doesn't try every magnetic order. There is no spin–orbit, zero-point or thermal term, and no vibrations were calculated. The free atom is in each method's lowest state, which needn't be the real atom's.", "search": "The learned potentials PET-MAD-S v1.6.0 and PET-OMat-S v1.0.0 (with D3) and a third one relaxed 370 random, grown and altered starts, and any that split or came within 4.3 Å of its periodic image was dropped. r²SCAN+rVV10 at 450 eV on a 1×1 k-mesh shifted off Γ began to relax 18 of their low structures, and went on with 7, of which 4 had the full settings. A potential also chose some of the relaxations' steps, but every structure here ends on DFT's own forces (at most 0.06 eV/Å, or 0.08 in the other relaxed methods).", "definitions": "A cluster is heaped if an atom sits on top of others, or stands over 1.2 Å above one and clearly further from the slab, so an upright one counts. Any other is called flat, and can be tilted, puckered or even three-dimensional. Either may be a saddle. One under which a bond of the slab has parted counts apart, as reacted. Reactions, alloying and defects weren't searched for. But for their difference, the energies are of the lower of flat and heaped, and a positive binding is a gain.", "known_errors": "This method missed our own marks against measurements. In r²SCAN+rVV10, dimers' binding on metals had a median error of 47% (0.09 eV; always guessing the measured median gives 34%), too strong in 6 of 14, with the right sign in 10 of 11 changes over 0.1 eV. Lone atoms' binding, nearly all on metals, had a median error of 26% (0.53 eV; always guessing the measured median gives 15%), too strong in 21 of 26, with the right sign in 48 of 62 changes over 0.1 eV. Whether the flat cluster of six is the lower gave the observed wetting in 50 of 59 pairs, and wrongly said 'wets' in 9 and 'does not wet' in 0, while guessing that metals alone are wetted gets 50. No nitride, silica or passivated face was among these. A search of twice the effort from another seed, on 25 random pairs of this sort, ended over 0.1 eV lower for 8 of 129 structures and as much higher for 1 (by at most 1.2 eV, or 11% of that one's binding against free atoms). It found 6 forms that the first hadn't, and missed 3. With a denser mesh (and a metal one layer thicker) or a wider sheet, the binding per atom of 12 clusters of four against free atoms moved by at most 0.09 eV (2%). Heaped less flat moved by at most 0.11 eV (10% of its mean size), but for one case whose new search missed the lowest heap, by 2.0 eV.", "energies_eV": {"heaped less flat, for the whole cluster (positive if flat is lower)": {"r²SCAN+rVV10": -0.28, "PBEsol": -0.04, "rev-vdW-DF2": -0.3}, "binding per atom, against lone adatoms": {"r²SCAN+rVV10": 1.1}, "binding of the last atom, against a lone adatom": {"r²SCAN+rVV10": 1.59}, "energy per atom over the bulk metal": {"r²SCAN+rVV10": 3.05, "PBEsol": 3.29, "rev-vdW-DF2": 3.04}, "binding per atom, against free atoms": {"r²SCAN+rVV10": 1.85, "PBEsol": 2.53, "rev-vdW-DF2": 2.13}}, "agreement_on_the_sign": {"heaped less flat, for the whole cluster (positive if flat is lower)": "too close to tell, as a value is within 0.05 eV of zero", "binding per atom, against lone adatoms": "all 3 methods agree"}, "structures_in_r²SCAN+rVV10": {"surface_cell_ang": [[12.5, 0.0], [6.25, 10.82]], "flat": {"shape": "planar", "raised_atoms": 0, "distances_between_neighbours_ang": [2.22, 2.25, 2.42], "each_atom's_nearest_in_the_slab_ang": ["N 2.04, B 2.30", "N 2.04, B 2.30", "N 2.13"], "heights_over_the_clean_slab's_highest_atom_but_H_ang": [2.09, 2.06, 2.3], "largest_move_of_a_slab_atom_but_H_ang": 0.25, "bader_charge_e": 0.45, "atoms'_Hirshfeld_moments_muB": [1.7, 1.7, 2.0], "moment_of_the_cell_muB": 5.0, "highest_filled_and_lowest_empty_level_on_the_mesh_from_the_vacuum_eV": [-3.69, -2.6], "binding_within_the_cluster_lifted_off_and_frozen_eV": 4.37, "binding_of_that_frozen_cluster_to_the_slab_eV": 0.89, "distance_to_its_periodic_image_ang": 10.1, "atoms_from_its_middle_ang": ["Co -1.21 -0.61 -0.06", "Co 1.21 -0.63 -0.09", "Co -0.01 1.24 0.15"], "nearest_slab_atoms_ang": ["N 1.24 -0.69 -2.13", "N -1.29 -0.69 -2.10", "N -0.02 1.50 -1.97", "B 1.25 0.76 -1.93", "B -1.30 0.76 -1.90", "B -0.02 -1.42 -1.95", "B 2.49 -1.42 -2.17", "B -2.54 -1.42 -2.15", "B -0.02 2.94 -2.09", "N 2.49 1.49 -2.12", "N -2.54 1.49 -2.10", "N -0.02 -2.87 -2.10", "N 3.73 -0.68 -2.17", "N 2.48 -2.86 -2.17", "N -3.78 -0.68 -2.16", "N -2.53 -2.86 -2.17"]}, "heaped": {"shape": "planar", "raised_atoms": 2, "distances_between_neighbours_ang": [2.25, 2.29, 2.34], "each_atom's_nearest_in_the_slab_ang": ["B 3.52", "N 2.27, B 2.27, N 2.27, B 2.28, N 2.29, B 2.29", "B 3.82"], "heights_over_the_clean_slab's_highest_atom_but_H_ang": [3.49, 1.71, 3.75], "largest_move_of_a_slab_atom_but_H_ang": 0.07, "bader_charge_e": 0.12, "atoms'_Hirshfeld_moments_muB": [2.6, 1.7, 2.6], "moment_of_the_cell_muB": 7.0, "highest_filled_and_lowest_empty_level_on_the_mesh_from_the_vacuum_eV": [-3.91, -2.81], "binding_within_the_cluster_lifted_off_and_frozen_eV": 4.39, "binding_of_that_frozen_cluster_to_the_slab_eV": 1.16, "distance_to_its_periodic_image_ang": 10.3, "atoms_from_its_middle_ang": ["Co 0.27 -1.22 0.51", "Co 0.23 0.29 -1.27", "Co -0.49 0.92 0.76"], "nearest_slab_atoms_ang": ["N -1.01 -0.42 -3.03", "B 0.24 -1.16 -3.01", "N 1.49 -0.42 -3.03", "B -1.03 1.04 -3.02", "N 0.24 1.75 -3.04", "B 1.50 1.04 -3.03", "B -2.27 -1.14 -2.98", "B 2.75 -1.14 -2.98", "B 0.24 3.20 -2.99", "N -2.27 1.75 -3.03", "N 0.24 -2.60 -3.05", "N 2.75 1.75 -3.02"]}}, "lone_adatom": {"binding_against_the_free_atom_eV": {"r²SCAN+rVV10": 0.75, "PBEsol": 0.9}, "in_r²SCAN+rVV10": {"each_atom's_nearest_in_the_slab_ang": ["B 2.33, N 2.34, B 2.34, N 2.34, B 2.34, N 2.35"], "heights_over_the_clean_slab's_highest_atom_but_H_ang": [1.82], "largest_move_of_a_slab_atom_but_H_ang": 0.03, "bader_charge_e": 0.12, "atoms'_Hirshfeld_moments_muB": [2.8], "moment_of_the_cell_muB": 3.0, "highest_filled_and_lowest_empty_level_on_the_mesh_from_the_vacuum_eV": [-4.1, -2.24]}}, "free_atom's_unpaired_electrons": {"r²SCAN+rVV10": 3.0, "PBEsol": 3.0, "rev-vdW-DF2": 3.0, "HSE06+D3(BJ)": 3.0}, "bulk_metal_cohesive_energy_eV": {"r²SCAN+rVV10": 4.89, "PBEsol": 5.82, "rev-vdW-DF2": 5.17}, "fcc_Co_over_the_hcp_that_is_the_reference_eV": {"r²SCAN+rVV10": -0.04, "PBEsol": 0.02, "rev-vdW-DF2": 0.02}, "clean_slab_in_r²SCAN+rVV10": {"band_edges_from_the_vacuum_on_a_3x3_mesh_through_Gamma_eV": [-6.04, -0.84]}, "other_runs": "Those of the lone adatom, the clean slab and the other references are in this pair's record of two atoms, and each smaller cluster's in its own.", "run_times": ["relaxations with a learned potential, and not DFT, 4 runs (53 atoms): 1 to 17 s each on one shared H100.", "search for a cluster's structures on the learned potential PET-MAD-S v1.6.0 (53 atoms): 281 s on 8 vCPUs (AMD EPYC).", "search for a cluster's structures on the learned potential PET-OMat-S v1.0.0 (53 atoms): 298 s on 8 vCPUs (AMD EPYC).", "r²SCAN+rVV10 points of a first look at a cluster, in the DFT code, 9 runs (53 atoms): 61 to 246 s each on 8 vCPUs (AMD EPYC, Intel Xeon).", "r²SCAN+rVV10 points of a first look at a cluster (first steps chosen on PET-MAD-S v1.6.0, corrected to them), in the DFT code, 2 runs (53 atoms): 74 to 223 s each on 8 vCPUs (AMD EPYC, Intel Xeon).", "r²SCAN+rVV10 points of a first look at a cluster (first steps chosen on PET-OMat-S v1.0.0, corrected to them), in the DFT code, 7 runs (53 atoms): 73 to 199 s each on 8 vCPUs (AMD EPYC, Intel Xeon).", "r²SCAN+rVV10 points that relax a cluster (first steps chosen on PET-MAD-S v1.6.0, corrected to them), in the DFT code (53 atoms): 190 s on 8 vCPUs (Intel Xeon).", "r²SCAN+rVV10 points that relax a cluster (first steps chosen on PET-OMat-S v1.0.0, corrected to them), in the DFT code, 3 runs (53 atoms): 133 to 456 s each on 8 vCPUs (AMD EPYC, Intel Xeon).", "r²SCAN+rVV10 points that relax a cluster, in the DFT code, 3 runs (53 atoms): 90 to 153 s each on 8 vCPUs (AMD EPYC).", "r²SCAN+rVV10 points that relax a cluster, with the search for lower states (first steps chosen on PET-MAD-S v1.6.0, corrected to them), in the DFT code (53 atoms): 267 s on 16 vCPUs (AMD EPYC).", "r²SCAN+rVV10 points that relax a cluster, with the search for lower states (first steps chosen on PET-OMat-S v1.0.0, corrected to them), in the DFT code, 2 runs (53 atoms): 399 to 411 s each on 16 vCPUs (AMD EPYC).", "r²SCAN+rVV10 points that relax a cluster, with the search for lower states, in the DFT code (53 atoms): 523 s on 16 vCPUs (AMD EPYC).", "PBEsol points that relax a cluster, with the search for lower states (first steps chosen on PET-MAD-S v1.6.0, corrected to them), in the DFT code (53 atoms): 271 s on 16 vCPUs (Intel Xeon).", "rev-vdW-DF2 points that relax a cluster, with the search for lower states (first steps chosen on PET-MAD-S v1.6.0, corrected to them), in the DFT code (53 atoms): 256 s on 16 vCPUs (AMD EPYC).", "r²SCAN+rVV10 single points of a cluster lifted off its slab, with the search for lower states, in the DFT code, 2 runs (3 atoms): 442 to 475 s each on 8 vCPUs (AMD EPYC).", "PBEsol points that relax a cluster, with the search for lower states, in the DFT code (53 atoms): 579 s on 16 vCPUs (Intel Xeon).", "rev-vdW-DF2 points that relax a cluster, with the search for lower states, in the DFT code (53 atoms): 344 s on 16 vCPUs (Intel Xeon)."]}